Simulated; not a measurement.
{"formula": "RaLa2H8", "space_group": "Immm", "property": "band gap", "method": {"name": "HSE06, without phonons or spin–orbit coupling, but for the values that name the coupling", "program": "dft", "known_error": "In our tests on 150 semiconductors to which it gave 1 to 4 eV, HSE06 missed the measured gap by 0.3 eV on average, and was up to about 1 eV too narrow in ionic ones."}, "notes": ["HSE06's band edges were sought on its k-mesh, at points where the ground state's bands lie at or near their edges, and where its own levels pointed to a narrower gap. So a place that symmetry doesn't fix is usually taken from those bands, and is only rough.", "The change that spin–orbit coupling makes to the gap is from HSE06 made self-consistent with it.", "Coordinates of k are in the reciprocal axes of the conventional cell.", "The remaining notes are on the crystal's structure and ground state.", "Nearly all the compounds of Ra from which the hull is built are copies of like elements' compounds, so a missing competing phase is likelier than usual."], "values": {"band_gap_eV": 2.47, "gap_type": "indirect", "valence_top_at": "near k = (0, 0.11, 1)", "conduction_bottom_at": "zone-boundary point k = (0.5, 0, 0.5)", "least_direct_gap_eV": 2.93, "least_direct_gap_at": "near k = (0, 0.27, 0.77)", "band_gap_with_spin_orbit_eV": 2.47, "least_direct_gap_with_spin_orbit_eV": 2.93}, "structure": {"cell": {"a": 4.015, "b": 6.062, "c": 12.223}, "sites": [["Ra", "2a", 0, 0, 0], ["La", "4i", 0, 0, 0.3177], ["H", "4h", 0, 0.1879, 0.5], ["H", "4j", 0.5, 0, 0.1779], ["H", "8l", 0, 0.2831, 0.1682]], "relaxed_in": "r²SCAN", "starting_structure": "a guess, made by putting other elements into another crystal's structure, with its cell estimated from like compounds, by learned potentials and a fit to DFT's volumes"}, "ground_state": {"method": "r²SCAN", "program": "dft", "energy_above_hull_meV_per_atom": 24, "band_gap_eV": 2.01, "band_gap_with_spin_orbit_eV": 2.01, "magnetic_order": "none"}, "run_times": {"this_property": ["HSE06 single point with band energies, 2 runs (11 atoms): 14 s (32 k-points, bands at 3 k-points) and 17 s (72 k-points, bands at 7 k-points) on 16 vCPUs (Intel Xeon).", "HSE06+SOC single point with band energies (11 atoms, 32 k-points, bands at 3 k-points): 5.9 min on 16 vCPUs (Intel Xeon).", "Together these used 1.7 vCPU-hours."]}}